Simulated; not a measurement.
{"formula": "Mg3Nb2O8", "space_group": "Cmce", "property": "effective masses", "method": {"name": "r²SCAN without spin–orbit coupling or phonons, as the bare bands' conductivity masses, averaged over each edge's carriers at 300 K", "program": "The DFT code and BoltzTraP2 26.3.1"}, "notes": ["A carrier's mass is the harmonic mean over directions.", "The distance to the next band is the least at one k-point, among the states within 0.1 eV of the edge.", "Coordinates of k are in the reciprocal axes of the conventional cell.", "The remaining notes are on the crystal's structure and ground state.", "In a wide-gap oxide of Ti, V, Nb, Ta, Mo or W, the gap in r²SCAN is typically 0 to 15% below the measured edge of absorption, by our tests."], "caution": "Some of these results are doubtful; see the notes after them.", "values": {"electron_mass_mₑ": 3.4, "electron_masses_by_direction_mₑ": {"along c": 2.1, "along b": 3.6, "along a": 8.8}, "electron_density_of_states_mass_mₑ": 4.9, "effective_density_of_conduction_states_at_300_K_per_cm3": 2.7e+20, "conduction_bottom_at": "near k = (0.22, 1, 0)", "distance_to_the_next_conduction_band_eV": 0.03, "hole_mass_mₑ": 5.2, "hole_masses_by_direction_mₑ": {"along b": 3.0, "along a": 7.1, "along c": 9.9}, "hole_density_of_states_mass_mₑ": 7.7, "effective_density_of_valence_states_at_300_K_per_cm3": 5.4e+20, "valence_top_at": "Γ", "distance_to_the_next_valence_band_eV": 0.0}, "structure": {"cell": {"a": 6.124, "b": 11.861, "c": 8.574}, "sites": [["Mg", "4a", 0, 0, 0], ["Mg", "8e", 0.25, 0.1305, 0.25], ["Nb", "8f", 0, 0.1246, 0.6176], ["O", "8f", 0, 0.0011, 0.2423], ["O", "8f", 0, 0.2434, 0.2322], ["O", "16g", 0.2418, 0.1163, 0.4917]], "relaxed_in": "r²SCAN", "starting_structure": "a guess, made by putting other elements into another crystal's structure, and relaxing or resizing it with learned potentials"}, "ground_state": {"method": "r²SCAN", "program": "dft", "energy_above_hull_meV_per_atom": 46, "magnetic_order": "none"}, "notes_on_the_results": {"on_the_method": {"known_error": "We have no test on bands as narrow as its electrons' and holes', whose masses depend strongly on the functional, and whose real carriers often hop as small polarons."}}, "run_times": {"this_property": ["r²SCAN single point with band energies, 5 runs (26 atoms, 45 k-points): from 10 s (bands at 45 k-points) to 42 s (bands at 320 k-points) on 16 vCPUs, summing to 2.3 min.", "r²SCAN single point with band energies (26 atoms, 45 k-points, bands at 2 k-points): 7 s on 4 vCPUs (AMD EPYC).", "BoltzTraP2, band interpolation and Boltzmann transport (26 atoms, 14 bands, 457 irreducible k-points): 6 s on 4 vCPUs (Intel Xeon).", "Together these used 38 vCPU-minutes."]}}